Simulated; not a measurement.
{"property": "nucleation of a metal on a surface: a small cluster, flat against heaped", "metal": "Pd", "atoms": 3, "substrate": "bare α-Al₂O₃(0001)", "series": ["Pd clusters on bare α-Al₂O₃(0001), by the number of atoms", "Clusters of 3 atoms on bare α-Al₂O₃(0001), by the metal", "Clusters of 3 Pd atoms, by the substrate"], "slab": "The slab was cut from the bulk crystal, with 4 Al–O₃–Al layers, of which the lowest is held. Its back is bare and relaxed. Its cell has 140 atoms.", "method": "Plane-wave PAW DFT, with a dipole correction, a 2×2 k-mesh and 0.03 eV of Gaussian smearing, from which the energies are extrapolated to none. r²SCAN+rVV10 (cutoff 570 eV) chose the structures. PBEsol (510 eV) and rev-vdW-DF2 (510 eV) relaxed those again wherever they give a value, with no wider search. All are on r²SCAN+rVV10's lattice. In the DFT code each final energy had a search for lower electronic states with collinear spins, which doesn't try every magnetic order. There is no spin–orbit, zero-point or thermal term, and no vibrations were calculated. The free atom is in each method's lowest state, which needn't be the real atom's.", "search": "The learned potentials PET-MAD-S v1.6.0 and PET-OMat-S v1.0.0 (with D3) and a third one relaxed 390 random, grown and altered starts, and any that split or came within 4.3 Å of its periodic image was dropped. r²SCAN+rVV10 at 450 eV on a 1×1 k-mesh shifted off Γ began to relax 17 of their low structures, and went on with 8, of which 3 had the full settings. A potential also chose some of the relaxations' steps, but every structure here ends on DFT's own forces (at most 0.06 eV/Å, or 0.08 in the other relaxed methods).", "definitions": "A cluster is heaped if an atom sits on top of others, or stands over 1.2 Å above one and clearly further from the slab, so an upright one counts. Any other is called flat, and can be tilted, puckered or even three-dimensional. Either may be a saddle. One under which a bond of the slab has parted counts apart, as reacted. Reactions, alloying and defects weren't searched for. But for their difference, the energies are of the lower of flat and heaped, and a positive binding is a gain.", "known_errors": "This method missed our own marks against measurements. In r²SCAN+rVV10, dimers' binding on metals had a median error of 47% (0.09 eV; always guessing the measured median gives 34%), too strong in 6 of 14, with the right sign in 10 of 11 changes over 0.1 eV. Lone atoms' binding, nearly all on metals, had a median error of 26% (0.53 eV; always guessing the measured median gives 15%), too strong in 21 of 26, with the right sign in 48 of 62 changes over 0.1 eV. Whether the flat cluster of six is the lower gave the observed wetting in 50 of 59 pairs, and wrongly said 'wets' in 9 and 'does not wet' in 0, while guessing that metals alone are wetted gets 50. No nitride, silica or passivated face was among these. A search of twice the effort from another seed, on 25 random pairs of this sort, ended over 0.1 eV lower for 8 of 129 structures and as much higher for 1 (by at most 1.2 eV, or 11% of that one's binding against free atoms). It found 6 forms that the first hadn't, and missed 3. With a denser mesh (and a metal one layer thicker) or a wider sheet, the binding per atom of 12 clusters of four against free atoms moved by at most 0.09 eV (2%). Heaped less flat moved by at most 0.11 eV (10% of its mean size), but for one case whose new search missed the lowest heap, by 2.0 eV.", "doubts": ["Bulk Pd is magnetic in r²SCAN+rVV10, which the real metal isn't."], "note": "Its flat form's atoms differ in height by 1.3 Å, so that form isn't a level layer.", "energies_eV": {"heaped less flat, for the whole cluster (positive if flat is lower)": {"r²SCAN+rVV10": 0.57, "PBEsol": 0.33, "rev-vdW-DF2": 0.28}, "binding per atom, against lone adatoms": {"r²SCAN+rVV10": 0.69, "PBEsol": 0.73, "rev-vdW-DF2": 0.6}, "binding of the last atom, against a lone adatom": {"r²SCAN+rVV10": 1.37, "PBEsol": 1.34, "rev-vdW-DF2": 1.11}, "energy per atom over the bulk metal": {"r²SCAN+rVV10": 1.91, "PBEsol": 2.01, "rev-vdW-DF2": 1.81}, "binding per atom, against free atoms": {"r²SCAN+rVV10": 2.53, "PBEsol": 2.43, "rev-vdW-DF2": 2.21}}, "agreement_on_the_sign": {"heaped less flat, for the whole cluster (positive if flat is lower)": "all 3 methods agree", "binding per atom, against lone adatoms": "all 3 methods agree"}, "changes_of_form": ["Of the heaped structures that r²SCAN+rVV10 followed, 5 became flat. So the one that is given may be barely stable, or a saddle."], "structures_in_r²SCAN+rVV10": {"surface_cell_ang": [[12.58, 0.0], [-6.29, 10.89]], "flat": {"shape": "planar", "raised_atoms": 0, "distances_between_neighbours_ang": [2.51, 2.53, 2.66], "each_atom's_nearest_in_the_slab_ang": ["Al 2.50", "O 2.16, O 2.41", "O 2.31, Al 2.57"], "heights_over_the_clean_slab's_highest_atom_but_H_ang": [2.98, 1.65, 1.96], "largest_move_of_a_slab_atom_but_H_ang": 0.52, "bader_charge_e": -0.18, "atoms'_Hirshfeld_moments_muB": [0.4, 0.9, 0.5], "moment_of_the_cell_muB": 2.0, "highest_filled_and_lowest_empty_level_on_the_mesh_from_the_vacuum_eV": [-4.7, -3.87], "binding_within_the_cluster_lifted_off_and_frozen_eV": 4.14, "binding_of_that_frozen_cluster_to_the_slab_eV": 3.45, "distance_to_its_periodic_image_ang": 10.3, "atoms_from_its_middle_ang": ["Pd 0.45 1.11 0.78", "Pd -1.41 0.03 -0.55", "Pd 0.96 -1.13 -0.23"], "nearest_slab_atoms_ang": ["O -0.40 -0.02 -2.46", "O 1.45 -2.05 -2.29", "O -2.97 -0.50 -2.30", "Al 0.90 0.99 -1.68", "O -2.07 1.91 -2.35", "O 2.39 0.39 -2.38", "Al -2.73 -2.18 -2.16", "Al -1.81 0.47 -3.59", "Al -0.04 -1.61 -3.25", "O -1.15 -2.72 -2.36", "Al 1.76 -3.73 -2.21"]}, "heaped": {"shape": "planar", "raised_atoms": 1, "distances_between_neighbours_ang": [2.47, 2.48, 2.51], "each_atom's_nearest_in_the_slab_ang": ["O 2.39, Al 2.43", "O 2.10", "Al 4.09"], "heights_over_the_clean_slab's_highest_atom_but_H_ang": [2.17, 1.66, 3.96], "largest_move_of_a_slab_atom_but_H_ang": 0.35, "bader_charge_e": -0.19, "atoms'_Hirshfeld_moments_muB": [0.3, -0.2, -0.1], "moment_of_the_cell_muB": 0.0, "highest_filled_and_lowest_empty_level_on_the_mesh_from_the_vacuum_eV": [-5.0, -4.41], "binding_within_the_cluster_lifted_off_and_frozen_eV": 4.22, "binding_of_that_frozen_cluster_to_the_slab_eV": 2.8, "distance_to_its_periodic_image_ang": 10.5, "atoms_from_its_middle_ang": ["Pd 1.08 0.86 -0.43", "Pd -0.98 -0.43 -0.94", "Pd -0.10 -0.43 1.37"], "nearest_slab_atoms_ang": ["O -1.13 0.41 -2.86", "O 1.56 1.09 -2.76", "Al 1.82 -0.57 -2.24", "O -2.00 -1.97 -2.68", "Al -2.66 1.02 -2.31", "O 0.55 -1.59 -2.82", "Al -0.83 -1.08 -4.00"]}}, "lone_adatom": {"binding_against_the_free_atom_eV": {"r²SCAN+rVV10": 1.84, "PBEsol": 1.7, "rev-vdW-DF2": 1.61}, "in_r²SCAN+rVV10": {"each_atom's_nearest_in_the_slab_ang": ["O 2.12, Al 2.38"], "heights_over_the_clean_slab's_highest_atom_but_H_ang": [1.91], "largest_move_of_a_slab_atom_but_H_ang": 0.33, "bader_charge_e": -0.1, "atoms'_Hirshfeld_moments_muB": [0.0], "moment_of_the_cell_muB": 0.0, "highest_filled_and_lowest_empty_level_on_the_mesh_from_the_vacuum_eV": [-4.72, -2.92]}}, "free_atom's_unpaired_electrons": {"r²SCAN+rVV10": 0.0, "PBEsol": 0.0, "rev-vdW-DF2": 0.0, "HSE06+D3(BJ)": 0.0}, "bulk_metal_cohesive_energy_eV": {"r²SCAN+rVV10": 4.44, "PBEsol": 4.44, "rev-vdW-DF2": 4.02}, "clean_slab_in_r²SCAN+rVV10": {"band_edges_from_the_vacuum_on_a_3x3_mesh_through_Gamma_eV": [-6.64, -1.28]}, "other_runs": "Those of the lone adatom, the clean slab and the other references are in this pair's record of two atoms, and each smaller cluster's in its own.", "run_times": ["relaxations with a learned potential, and not DFT, 4 runs (143 atoms): 1 to 15 s each on one shared H100.", "search for a cluster's structures on the learned potential PET-MAD-S v1.6.0 (143 atoms): 939 s on 8 vCPUs (AMD EPYC).", "search for a cluster's structures on the learned potential PET-OMat-S v1.0.0 (143 atoms): 1,302 s on 8 vCPUs (AMD EPYC).", "r²SCAN+rVV10 points of a first look at a cluster, in the DFT code, 8 runs (143 atoms): 121 to 224 s each on 8 vCPUs (AMD EPYC, AMD EPYC 9755, Intel Xeon).", "r²SCAN+rVV10 points of a first look at a cluster (first steps chosen on PET-MAD-S v1.6.0, corrected to them), in the DFT code, 6 runs (143 atoms): 119 to 484 s each on 8 vCPUs (AMD EPYC, Intel Xeon).", "r²SCAN+rVV10 points of a first look at a cluster (first steps chosen on PET-OMat-S v1.0.0, corrected to them), in the DFT code, 3 runs (143 atoms): 96 to 208 s each on 8 vCPUs (AMD EPYC, AMD EPYC 9755).", "r²SCAN+rVV10 points that relax a cluster (first steps chosen on PET-OMat-S v1.0.0, corrected to them), in the DFT code, 2 runs (143 atoms): 269 to 344 s each on 8 vCPUs (AMD EPYC 9755, Intel Xeon).", "r²SCAN+rVV10 points that relax a cluster (first steps chosen on PET-MAD-S v1.6.0, corrected to them), in the DFT code, 3 runs (143 atoms): 261 to 451 s each on 8 vCPUs (AMD EPYC 9755, Intel Xeon).", "r²SCAN+rVV10 points that relax a cluster, in the DFT code, 3 runs (143 atoms): 508 to 1,117 s each on 8 vCPUs (AMD EPYC, Intel Xeon).", "r²SCAN+rVV10 points that relax a cluster, with the search for lower states (first steps chosen on PET-MAD-S v1.6.0, corrected to them), in the DFT code, 2 runs (143 atoms): 736 to 918 s each on 16 vCPUs (AMD EPYC, Intel Xeon 6975P-C).", "r²SCAN+rVV10 points that relax a cluster, with the search for lower states (first steps chosen on PET-OMat-S v1.0.0, corrected to them), in the DFT code (143 atoms): 1,605 s on 16 vCPUs (Intel Xeon).", "PBEsol points that relax a cluster, with the search for lower states (first steps chosen on PET-MAD-S v1.6.0, corrected to them), in the DFT code, 2 runs (143 atoms): 869 to 935 s each on 16 vCPUs (Intel Xeon).", "rev-vdW-DF2 points that relax a cluster, with the search for lower states (first steps chosen on PET-MAD-S v1.6.0, corrected to them), in the DFT code, 2 runs (143 atoms): 306 to 903 s each on 16 vCPUs (AMD EPYC, Intel Xeon).", "r²SCAN+rVV10 single points of a cluster lifted off its slab, with the search for lower states, in the DFT code, 2 runs (3 atoms): 529 to 677 s each on 8 vCPUs (Intel Xeon)."]}